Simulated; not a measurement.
{"material": "I4₁md NbP(001) on I-42m Cu₂WS₄(001)", "family": "metals on semiconductors and insulators", "design": {"substrate": "Cu2WS4", "film": "NbP", "fit": 1}, "method": "One abrupt interface between two stoichiometric slabs in vacuum, at 0 K, with the film strained to the substrate. The bulk runs that line the slabs up are on that build too, but HSE06's edges are from an earlier one, and keep the places that they have there against the middle of r²SCAN+rVV10's gap. Indices are on the axes of each space group's standard setting. Each crystal was relaxed beforehand in r²SCAN+rVV10 in VASP. The learned potential PET-MAD ranked its faces and endings, and with D3 chose the arrangement, and but for magnetic metals and some other magnets set the film's thinning and inner displacements and each slab's far face, which DFT holds as they are. On earlier builds of our DFT code (PAW, 480 eV, dipole correction), r²SCAN+rVV10 first relaxed up to 6 Å on each side of the interface, and the same atoms of each slab alone, for up to three pairs of endings. The reported pair is the one that then had the highest work of separation less the cost of its two cuts, which is the potential's less what the bare slabs gain in DFT. The (001) of NbP is cut with its metal outermost. Wherever its bare slab's outer plane isn't yet wholly of P, the method starts that slab again with its outer bilayer slid and turned over, so that each Nb lies over an atom of P in the next bilayer, and each P over one of Nb. The film is then joined to the substrate again. PET-MAD, with D3, tries 48 placings of the two relaxed slabs as rigid bodies, and r²SCAN+rVV10 relaxes the best. That cell ends 0.07 J/m² above the first, so the first is reported. In the reported joined cell, NbP's outer plane is still wholly of Nb. The other bare slab is the search's own, and may not be its lowest. Band edges are those of the unstrained bulk crystals in HSE06, plus any spin–orbit shift, lined up by the atoms' potentials in each slab's middle, and followed to the interface along any field there. The spin–orbit shifts of Cu₂WS₄ are from r²SCAN in VASP.", "check_against_measurements": {"summary": "The barriers were compared with published measurements on 249 pairs, whatever face was measured and with a pair's two barriers related by its measured gap, and were 0.45 eV off for electrons and 0.53 for holes (root mean square), with the largest misses on wide gaps. Their differences between two substrates under one metal beat predicting none, though for electrons only narrowly without the gaps of over 5 eV, but those between two metals on one substrate didn't: they were 0.44 eV off against 0.38, though 70% of those measured at 0.2 eV or more had the right sign. The works were compared with those of 62 pairs, mostly from liquid drops on ceramics or glass and then raised by 28% (the median by which the solid metals' calculated surface energies exceed their liquids' measured surface tensions), and were 0.76 J/m² too high on average, most of all on nitrides, SiC and diamond, and their differences were worse than predicting none (1.04 against 0.54 J/m²). The dipole is unchecked. Where two metals' barriers were calculated to differ by 0.65 eV or more, the measured difference was typically a third of that, so a ranking of metals is the calculation's, and may not hold in real contacts. The 25 electron barriers that were calculated at 0.6 eV or less, with 1.5 eV or more for holes, were 0.5 eV too low on average. About a fifth of the library was added after this comparison: most of its magnets, ordered alloys and semimetals, every crystal of over 24 atoms, and those with Pr, Nd or a noble gas. Eleven electron barriers with those metals, seven of them Cr's, were then 0.77 eV off, or 0.43 without Cr on BN, which was 2.2 eV too low. Three more were stopped unfinished.", "properties": {"electron barrier": {"bar": "missed, with an error in a change of substrate of 0.63 eV, against a bar of 0.40 and 1.31 for predicting no change", "least_change_taken_as_resolved": "0.65 eV"}, "hole barrier": {"bar": "missed, with an error in a change of substrate of 0.80 eV, against a bar of 0.40 and 1.71 for predicting no change", "least_change_taken_as_resolved": "0.8 eV"}}, "failed": {"a barrier's change between two metals on one substrate": "an error of 0.44 eV, against a bar of 0.40 and 0.38 for predicting no change", "work of separation": "an error in a change of 1.04 J/m², against a bar of 0.45 and 0.54 for predicting no change"}}, "known_limit": "Against measurements of liquid metals on crystals with a gap, this method's works of separation did worse than predicting no change. They are those of ideal, clean faces, and can be many times the measured ones, above all on diamond, SiC and nitrides. Our DFT code often warns that a k-mesh, which is shifted off Γ, lacks the crystal's symmetry. For 107 bulk crystals with that warning, the HSE06 gaps were within 0.1 eV of VASP's. Its effect on the slabs is untested.", "warnings": ["Nothing tests how far the two crystals would react in time, or whether this interface could be grown. Other faces, endings or oxygen contents can give very different values."], "caution": "Some of these results are doubtful; see the notes after them.", "substrate": {"formula": "Cu2WS4", "space_group": "I-42m", "lattice_lengths_A": [5.397, 5.397, 10.104], "face": "(001)", "cells_in_the_ending": 1, "outer_planes_before_relaxing": "S₂, Cu₂W at 1.3 Å, S₂ at 2.6 Å", "on_the_relaxed_bare_face": "each element's outermost atom lies at a depth of 0.0 Å for S, 1.3 Å for W and 1.3 Å for Cu", "hse06_gap_eV": 2.3, "r2scan_rvv10_gap_without_spin_orbit_coupling_eV": 1.61, "spin_orbit_coupling_included": true, "bare_ionisation_energy_eV": 6.32, "bare_electron_affinity_eV": 4.02}, "film": {"formula": "NbP", "space_group": "I4_1md", "lattice_lengths_A": [3.334, 3.334, 11.399], "face": "(001)", "cells_in_the_ending": 1, "outer_planes_before_relaxing": "Nb, P at 0.9 Å, Nb at 2.8 Å", "on_the_relaxed_bare_face": "each element's outermost atom lies at a depth of 0.0 Å for P and 0.8 Å for Nb", "note": "The lattice lengths are the unstrained crystal's, and the bare levels the strained film's.", "bare_work_function_eV": 4.59}, "fit": "5 cells of NbP(001) on 2 of Cu₂WS₄(001), with [2-10] along [110], in 58.3 Å² and 106 atoms; the film is strained by +2.4% and +2.4% in the plane and −2.1% along its normal", "values": {"electron_barrier_eV": null, "hole_barrier_eV": null, "work_of_separation_J_per_m2": 0.41, "shortest_distance_across_A": null, "interface_dipole_eV": null}, "standard_errors": {}, "definitions": {"electron_barrier_eV": "The substrate's conduction edge less the Fermi level.", "hole_barrier_eV": "The Fermi level less the substrate's valence edge.", "work_of_separation_J_per_m2": "The energy to part the interface into two relaxed slabs, with the film still strained.", "shortest_distance_across_A": "The shortest distance between an atom of the substrate and one of the film.", "interface_dipole_eV": "How far joining raises the film's levels against the substrate's, from where a common vacuum level puts them."}, "search": ["the learned potential PET-MAD, with D3's dispersion, relaxed 32 placings, and has a work of separation of 2.04 J/m² for this one, against its own bare slabs", "Cu₂WS₄ ends, before relaxing and in one cell of its face, in S₂, Cu₂W at 1.3 Å, S₂ at 2.6 Å", "NbP ends, before relaxing and in one cell of its face, in Nb, P at 0.9 Å, Nb at 2.8 Å"], "other_endings": [], "bonding": null, "structure": {"cell_A": [[5.397, 5.397, 0.0], [-5.397, 5.397, 0.0], [0.0, 0.0, 44.8]], "symbols": "S S Cu Cu W S S S S Cu Cu W S S S S Cu Cu W S S S S Cu Cu W S S S S Cu Cu W S S S S Cu Cu W S S S S Cu Cu W S S S S Cu Cu W S S P Nb P Nb P Nb P Nb P Nb P Nb P Nb P Nb P Nb P Nb P Nb P Nb P Nb P Nb P Nb P Nb P Nb P Nb P Nb P Nb P Nb P Nb P Nb P Nb P Nb", "substrate_atoms": 56, "positions_from_the_learned_potential_A": [[-1.41, 9.38, 6.72], [1.41, 1.41, 6.72], [0.0, 2.69, 8.02], [-2.7, 5.4, 8.02], [2.7, 2.7, 8.01], [1.41, 3.98, 9.3], [-1.42, 6.81, 9.3], [1.29, 1.29, 11.84], [4.11, 4.11, 11.84], [-2.7, 5.4, 13.13], [0.0, 2.7, 13.13], [0.0, 0.0, 13.13], [-1.29, 6.69, 14.41], [1.29, 4.11, 14.41], [3.99, 3.99, 16.89], [1.41, 1.41, 16.89], [0.0, 2.7, 18.18], [-2.7, 5.4, 18.18], [-2.7, 8.1, 18.18], [1.41, 3.99, 19.47], [-1.41, 6.81, 19.47], [-4.06, 6.53, 22.01], [4.16, 4.26, 21.8], [-2.68, 5.38, 23.55], [0.02, 2.7, 22.94], [-0.0, 10.76, 23.36], [-1.47, 7.17, 24.16], [1.49, 3.83, 24.24], [-1.41, 3.99, 6.72], [1.41, 6.81, 6.72], [0.0, 8.09, 8.02], [2.7, 5.4, 8.02], [2.7, 8.1, 8.01], [1.41, 9.38, 9.3], [3.98, 6.81, 9.3], [1.29, 6.69, 11.84], [-1.29, 4.11, 11.84], [2.7, 5.4, 13.13], [0.0, 8.1, 13.13], [0.0, 5.4, 13.13], [4.11, 6.69, 14.41], [-4.11, 4.11, 14.41], [-1.41, 3.99, 16.89], [1.41, 6.81, 16.89], [0.0, 8.1, 18.18], [2.7, 5.4, 18.18], [2.7, 8.1, 18.18], [1.41, 9.38, 19.47], [-1.41, 1.41, 19.47], [1.24, 6.53, 21.78], [-1.31, 4.25, 22.01], [2.71, 5.42, 23.03], [0.01, 8.09, 22.72], [0.02, 5.43, 23.36], [-1.47, 1.56, 24.24], [1.49, 9.02, 24.16], [0.01, 8.07, 38.08], [-1.07, 5.91, 37.25], [-0.53, 9.69, 35.32], [-1.61, 7.53, 34.39], [-4.3, 4.83, 32.52], [0.02, 8.07, 31.62], [1.64, 8.62, 29.74], [0.57, 6.46, 28.85], [0.01, 8.07, 26.98], [-1.01, 5.92, 26.15], [-3.23, 6.99, 38.08], [-4.31, 4.83, 37.25], [1.63, 3.21, 35.32], [0.55, 1.05, 34.39], [3.26, 3.75, 32.52], [-3.22, 6.99, 31.62], [-1.61, 7.52, 29.74], [-2.68, 5.37, 28.84], [-3.25, 6.98, 26.95], [-4.37, 4.85, 26.16], [1.09, 4.83, 38.08], [0.01, 2.67, 37.25], [0.55, 6.45, 35.32], [-0.53, 4.29, 34.39], [2.18, 6.99, 32.52], [1.1, 4.83, 31.62], [2.71, 5.37, 29.75], [1.65, 3.21, 28.82], [1.13, 4.87, 26.98], [0.02, 2.67, 26.04], [-2.15, 3.75, 38.08], [2.17, 6.99, 37.25], [-2.69, 5.37, 35.32], [1.63, 8.61, 34.39], [-1.06, 5.91, 32.52], [-2.14, 3.75, 31.62], [-0.52, 4.29, 29.73], [-1.61, 2.14, 28.82], [-2.12, 3.76, 26.94], [2.2, 7.06, 26.06], [4.33, 5.91, 38.08], [3.25, 3.75, 37.25], [-1.61, 2.13, 35.32], [2.71, 5.37, 34.39], [0.02, 2.67, 32.52], [4.34, 5.91, 31.62], [0.55, 1.06, 29.73], [-0.54, 9.69, 28.85], [4.28, 5.87, 26.98], [3.21, 3.68, 26.06]], "relaxed_positions_A": [[-1.41, 9.38, 6.72], [1.41, 1.41, 6.72], [0.0, 2.69, 8.02], [-2.7, 5.4, 8.02], [2.7, 2.7, 8.01], [1.41, 3.98, 9.3], [-1.42, 6.81, 9.3], [1.29, 1.29, 11.84], [4.11, 4.11, 11.84], [-2.7, 5.4, 13.13], [0.0, 2.7, 13.13], [0.0, 0.0, 13.13], [-1.29, 6.69, 14.41], [1.29, 4.11, 14.41], [3.99, 3.99, 16.89], [1.41, 1.41, 16.89], [0.0, 2.7, 18.18], [-2.7, 5.4, 18.18], [-2.7, 8.1, 18.18], [1.41, 3.99, 19.47], [-1.41, 6.81, 19.47], [-4.07, 6.53, 21.99], [4.17, 4.25, 21.73], [-2.69, 5.39, 23.56], [0.01, 2.69, 22.95], [-0.02, 10.76, 23.36], [-1.47, 7.15, 24.14], [1.52, 3.86, 24.24], [-1.41, 3.99, 6.72], [1.41, 6.81, 6.72], [0.0, 8.09, 8.02], [2.7, 5.4, 8.02], [2.7, 8.1, 8.01], [1.41, 9.38, 9.3], [3.98, 6.81, 9.3], [1.29, 6.69, 11.84], [-1.29, 4.11, 11.84], [2.7, 5.4, 13.13], [0.0, 8.1, 13.13], [0.0, 5.4, 13.13], [4.11, 6.69, 14.41], [-4.11, 4.11, 14.41], [-1.41, 3.99, 16.89], [1.41, 6.81, 16.89], [0.0, 8.1, 18.18], [2.7, 5.4, 18.18], [2.7, 8.1, 18.18], [1.41, 9.38, 19.47], [-1.41, 1.41, 19.47], [1.23, 6.53, 21.73], [-1.32, 4.25, 21.99], [2.71, 5.4, 22.95], [0.01, 8.09, 22.71], [0.03, 5.42, 23.36], [-1.5, 1.52, 24.24], [1.49, 9.03, 24.14], [0.0, 8.08, 38.15], [-1.08, 5.92, 37.32], [-0.54, 9.7, 35.39], [-1.62, 7.54, 34.46], [-4.31, 4.84, 32.59], [0.01, 8.08, 31.69], [1.63, 8.63, 29.8], [0.56, 6.47, 28.9], [0.01, 8.08, 27.02], [-1.01, 5.92, 26.15], [-3.24, 7.0, 38.15], [-4.32, 4.84, 37.32], [1.62, 3.22, 35.39], [0.54, 1.06, 34.46], [3.24, 3.76, 32.59], [-3.23, 7.0, 31.69], [-1.62, 7.54, 29.8], [-2.69, 5.38, 28.89], [-3.27, 6.98, 26.99], [-4.37, 4.85, 26.16], [1.08, 4.84, 38.15], [0.0, 2.68, 37.32], [0.54, 6.46, 35.39], [-0.54, 4.3, 34.46], [2.17, 7.0, 32.59], [1.09, 4.84, 31.69], [2.71, 5.38, 29.82], [1.63, 3.23, 28.86], [1.12, 4.91, 27.01], [0.01, 2.68, 26.04], [-2.16, 3.76, 38.15], [2.16, 7.0, 37.32], [-2.7, 5.38, 35.39], [1.62, 8.62, 34.46], [-1.07, 5.92, 32.59], [-2.15, 3.76, 31.69], [-0.53, 4.3, 29.8], [-1.61, 2.14, 28.86], [-2.11, 3.79, 26.99], [2.19, 7.07, 26.1], [4.32, 5.92, 38.15], [3.24, 3.76, 37.32], [-1.62, 2.14, 35.39], [2.7, 5.38, 34.46], [0.01, 2.68, 32.59], [4.33, 5.92, 31.69], [0.54, 1.07, 29.8], [-0.54, 9.7, 28.9], [4.29, 5.86, 27.01], [3.22, 3.7, 26.1]], "largest_force_eV_per_A": 0.039}, "notes_on_the_results": {"warnings": ["Alone, the slab of NbP has rearranged, moving an atom of Nb by 2.0 Å. Its bare levels are that slab's, and the work is measured against it.", "The new slab is one more start, and not a search of the face's reconstructions, and the second joined cell is one more placing. A lower joined cell would have a higher work, and could have another line-up and dipole. The comparison with measurements had each search's own bare slabs and joined cell, so it doesn't test a work that is found this way.", "The two joined cells are within 0.15 J/m² of each other, so either may form."], "why_null": "Values of electron_barrier_eV, hole_barrier_eV, shortest_distance_across_A, interface_dipole_eV and bonding that aren't known to be sound are left out."}, "run_times": ["structure search with the learned potential PET-MAD and D3 (106 atoms): 161 s on 16 vCPUs (AMD EPYC).", "r²SCAN+rVV10 potentials and edges of a bulk crystal in our DFT code (7 atoms): 9 s on 16 vCPUs (AMD EPYC).", "HSE06 band edges of a bulk crystal in our DFT code (7 atoms): 12 s on 16 vCPUs (AMD EPYC).", "r²SCAN+rVV10 relaxation of a slab in our DFT code, 3 runs (50 to 106 atoms): 65 to 353 s each on 16 vCPUs (Intel Xeon).", "r²SCAN+rVV10 single point of a slab in our DFT code, 3 runs (50 to 106 atoms): 20 to 163 s each on 16 vCPUs (Intel Xeon).", "r²SCAN+rVV10 single point of a slab in our DFT code, 2 runs (106 atoms): 102 to 143 s each on 16 vCPUs (AMD EPYC).", "r²SCAN+rVV10 single point of a slab in our DFT code, 3 runs (50 to 56 atoms): 22 to 57 s each on 8 vCPUs (AMD EPYC).", "potentials and band edges of a bulk crystal in our DFT code, in r²SCAN+rVV10 (7 atoms): 10 s on 16 vCPUs (Intel Xeon).", "r²SCAN+rVV10 relaxation of a slab in our DFT code (50 atoms): 60 s on 8 vCPUs (AMD EPYC).", "search of a film's placings with the learned potential PET-MAD and D3 (106 atoms): 63 s on 16 vCPUs (Intel Xeon).", "r²SCAN+rVV10 relaxation of a slab in our DFT code (106 atoms): 187 s on 16 vCPUs (Intel Xeon).", "HSE06 band edges of Cu₂WS₄, at listed points and over the zone, in our DFT code (7 atoms): 15 s on 16 vCPUs (AMD EPYC)."]}